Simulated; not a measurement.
{"formula": "MgPoO3", "space_group": "Pnma", "property": "band gap", "method": {"name": "HSE06, without phonons or spin–orbit coupling, but for the values that name the coupling", "program": "dft", "known_error": "We have no test against measurement on compounds of Po or At, and in our tests on 56 of Tl, Pb or Bi, HSE06 without spin–orbit coupling missed the measured gap by 0.5 eV on average, and was usually too wide."}, "notes": ["HSE06's band edges were sought on its k-mesh, at points where the ground state's bands lie at or near their edges, and where its own levels pointed to a narrower gap. So a place that symmetry doesn't fix is usually taken from those bands, and is only rough.", "The change that spin–orbit coupling makes to the gap is from HSE06 made self-consistent with it.", "In our tests on 16 gaps under 4 eV, HSE06 with the coupling was 0.2 eV narrower than measured on average, and it can be 1 eV narrower in an ionic crystal.", "Coordinates of k are in the reciprocal axes of the conventional cell.", "The remaining notes are on the crystal's structure and ground state.", "Rough estimates, from structures that learned potentials relaxed, put some other structures of this formula higher, and DFT didn't calculate them.", "Nearly all the compounds of Po from which the hull is built are copies of like elements' compounds, so a missing competing phase is likelier than usual."], "structure": {"cell": {"a": 5.894, "b": 7.645, "c": 5.352}, "sites": [["Mg", "4a", 0, 0, 0], ["Po", "4c", 0.0426, 0.25, 0.4895], ["O", "4c", 0.4508, 0.25, 0.6402], ["O", "8d", 0.1792, 0.5605, 0.662]], "relaxed_in": "r²SCAN", "starting_structure": "a guess, made by putting other elements into another crystal's structure, with its cell estimated from like compounds, by learned potentials and a fit to DFT's volumes"}, "values": {"band_gap_eV": 4.22, "gap_type": "indirect", "valence_top_at": "near k = (0, 0, 0.17)", "conduction_bottom_at": "near k = (0.02, 0.37, 0.27)", "least_direct_gap_eV": 4.29, "least_direct_gap_at": "near k = (0, 0.33, 0.27)", "band_gap_with_spin_orbit_eV": 3.61, "least_direct_gap_with_spin_orbit_eV": 3.69}, "ground_state": {"method": "r²SCAN", "program": "dft", "energy_above_hull_meV_per_atom": 0, "band_gap_eV": 3.57, "band_gap_with_spin_orbit_eV": 2.95, "magnetic_order": "none"}, "run_times": {"this_property": ["HSE06 single point with band energies, 2 runs (20 atoms): 28 s (3×3×3 k-mesh, bands at 4 k-points) and 34 s (24 k-points, bands at 7 k-points) on 16 vCPUs (Intel Xeon).", "HSE06+SOC single point with band energies (20 atoms, 3×3×3 k-mesh, bands at 4 k-points): 5.2 min on 32 vCPUs (Intel Xeon).", "Together these used 3.1 vCPU-hours."]}}